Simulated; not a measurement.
{"formula": "CmHSe", "space_group": "P-6m2", "property": "effective masses", "method": {"name": "r²SCAN without spin–orbit coupling or phonons, as the bare bands' conductivity masses, averaged over each edge's carriers at 300 K", "program": "The DFT code and BoltzTraP2 26.3.1", "known_error": "We have no test on magnets or on f bands, whose masses depend strongly on the functional."}, "notes": ["A carrier's mass is the harmonic mean over directions.", "The distance to the next band is the least at one k-point, among the states within 0.1 eV of the edge.", "The moments are held in their order, which a real crystal may have lost at 300 K. Another order, even of nearly the same energy, can halve or double a heavy mass.", "The magnetic cell is 4 times as large as the crystal's primitive cell. That folds the bands, so the next band can be the same one, brought from another wavevector.", "In reality an actinide's 5f bands are much changed by spin–orbit coupling and by correlation, which are left out, so the figures for any edge that is made of them are only a rough guide.", "The remaining notes are on the crystal's structure and ground state.", "Nearly all the compounds of Cm from which the hull is built are copies of like elements' compounds, so a missing competing phase is likelier than usual.", "The gap in r²SCAN is typically 20 to 30% too narrow, by our tests.", "With spin–orbit coupling a gap in r²SCAN is usually too narrow, so it needn't be nearer the real one than the gap without.", "r²SCAN can choose the wrong magnetic order, or give one to a crystal that really has none."], "structure": {"cell": {"a": 3.924, "c": 3.998}, "sites": [["Cm", "1a", 0, 0, 0], ["H", "1c", "1/3", "2/3", 0], ["Se", "1f", "2/3", "1/3", 0.5]], "relaxed_in": "r²SCAN", "starting_structure": "a guess, made by putting other elements into another crystal's structure, with its cell estimated from like compounds, by learned potentials and a fit to DFT's volumes"}, "values": {"electron_mass_mₑ": 0.46, "electron_masses_by_direction_mₑ": {"in the ab plane": 0.38, "along c": 0.84}, "electron_density_of_states_mass_mₑ": 0.47, "effective_density_of_conduction_states_at_300_K_per_cm3": 8.1e+18, "distance_to_the_next_conduction_band_of_its_spin_eV": 0.44, "hole_mass_mₑ": 0.4, "hole_masses_by_direction_mₑ": {"in the ab plane": 0.29, "along c": 1.8}, "hole_density_of_states_mass_mₑ": 0.51, "effective_density_of_valence_states_at_300_K_per_cm3": 9.1e+18, "distance_to_the_next_valence_band_of_its_spin_eV": 0.51}, "ground_state": {"method": "r²SCAN", "program": "dft", "energy_above_hull_meV_per_atom": 0, "magnetic_order": "antiferromagnetic"}, "run_times": {"this_property": ["r²SCAN single point with band energies, 6 runs (12 atoms, 432 k-points, spin-polarised): from 2.1 min (bands at 55 k-points) to 6.2 min (bands at 320 k-points) on 16 vCPUs (Intel Xeon), summing to 20 min.", "BoltzTraP2, band interpolation and Boltzmann transport (12 atoms, 6 bands, 486 irreducible k-points): 18 s on 4 vCPUs (AMD EPYC).", "Together these used 5.4 vCPU-hours."]}}